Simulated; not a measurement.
{"material": "amorphous Ge₂₈Sb₁₇S₅₅", "family": "chalcogenide glasses", "design": {"Ge": 28, "As": 0, "Sb": 17, "Si": 0, "Ga": 0, "chalcogens": {"S": 100}}, "nominal_atomic_percent": {"Ge": 28, "Sb": 17, "S": 55.0}, "method": "One small cell of this glass, which a learned potential quenched from the melt. r²SCAN-D3 in the DFT code relaxed the atoms without spin, in a cell whose volume the potential had set, and HSE06 was run on the result. A gap lies between a cell's highest filled and lowest empty levels at Γ. The gap without tail states leaves about four orbitals per hundred atoms out of each band. The formation energy is from the elements' crystals, with no correction. The quench is many orders of magnitude faster than any real melt's, and the glass has no hydrogen or pores, so a deposited film may be denser or lighter. This composition may crystallise or unmix when it is really melted. In tests r²SCAN-D3 lowered the potential's resting cells by 20 to 75 meV/atom, so the potential's structures are approximate.", "check_against_measurements": "None of these values has been checked against measurements.", "atoms_in_the_cell": {"Ge": 23, "S": 45, "Sb": 14}, "shows_crystalline_order": false, "formation_energy_ev_per_atom": -0.211, "r2scan_gap_ev": 0.655, "r2scan_gap_without_tail_states_ev": 1.788, "hse06_gap_ev": 0.963, "hse06_gap_without_tail_states_ev": 2.237, "relaxation": {"converged": true, "steps": 20, "energy_change_ev": -3.139, "largest_force_left_ev_per_angstrom": 0.052}, "structure_from_the_learned_potential": {"cubic_cell_side_angstrom": 13.028, "positions_angstrom": {"Ge": [[12.137, 7.556, 12.654], [7.508, 5.843, 3.009], [10.235, 2.832, 7.514], [4.065, 12.385, 6.918], [8.243, 5.424, 9.181], [0.44, 5.054, 5.709], [9.363, 0.354, 3.717], [10.58, 1.337, 1.612], [4.614, 0.415, 0.377], [10.79, 12.718, 5.642], [9.352, 8.081, 10.724], [6.419, 9.99, 11.468], [3.382, 10.587, 4.042], [2.87, 2.598, 2.433], [2.279, 2.579, 12.152], [8.635, 3.445, 4.509], [0.88, 11.374, 6.566], [1.596, 5.777, 7.846], [8.425, 6.584, 12.548], [5.16, 7.322, 10.011], [10.743, 10.332, 6.198], [11.019, 12.865, 11.964], [8.869, 11.746, 11.154]], "S": [[12.653, 8.309, 1.664], [5.926, 7.921, 12.094], [7.384, 5.186, 5.161], [3.781, 12.691, 4.7], [8.742, 3.983, 2.259], [5.534, 6.053, 2.049], [6.556, 6.637, 8.36], [12.747, 0.681, 10.771], [8.71, 7.71, 2.815], [11.747, 3.715, 8.857], [10.709, 3.377, 5.359], [4.479, 1.966, 11.447], [9.901, 1.868, 12.406], [5.131, 10.481, 7.498], [7.485, 0.333, 10.326], [7.657, 1.485, 4.726], [12.351, 2.782, 1.774], [13.01, 12.921, 5.191], [11.604, 12.413, 1.045], [2.873, 4.315, 0.728], [8.017, 9.787, 9.793], [10.028, 6.749, 9.012], [4.135, 3.655, 5.586], [5.297, 9.411, 3.808], [8.515, 11.369, 3.072], [1.975, 9.679, 5.546], [4.142, 5.451, 10.734], [11.115, 9.218, 11.522], [2.397, 10.694, 2.049], [0.665, 7.302, 9.211], [11.529, 9.24, 4.395], [4.598, 11.105, 10.917], [5.215, 2.17, 2.041], [2.304, 0.896, 0.803], [7.659, 11.028, 12.953], [3.475, 6.799, 7.24], [7.903, 4.74, 11.255], [12.355, 10.316, 7.772], [2.242, 8.597, 12.104], [10.815, 5.681, 12.902], [8.171, 3.487, 8.03], [5.475, 0.987, 7.5], [1.641, 6.022, 4.039], [2.14, 12.489, 8.067], [10.281, 0.587, 7.703]], "Sb": [[3.937, 6.025, 4.927], [8.479, 8.954, 6.544], [12.072, 2.959, 11.335], [11.314, 4.924, 2.265], [6.973, 10.864, 4.917], [1.247, 6.469, 11.431], [1.924, 3.255, 8.758], [10.096, 7.297, 4.818], [2.097, 8.283, 1.553], [3.618, 9.492, 9.284], [1.897, 2.705, 5.914], [5.383, 4.098, 0.413], [4.748, 3.505, 9.27], [7.451, 12.604, 8.043]]}}, "structure_relaxed_by_dft": {"cubic_cell_side_angstrom": 13.028, "positions_angstrom": {"Ge": [[12.127, 7.594, 12.503], [7.432, 5.896, 2.92], [10.098, 2.601, 7.211], [4.0, 12.163, 6.939], [8.239, 5.066, 9.159], [0.519, 5.214, 5.444], [9.369, 0.373, 3.623], [10.863, 1.453, 1.807], [4.438, 0.644, 0.692], [10.775, 12.606, 5.477], [9.306, 7.658, 10.687], [6.866, 9.872, 11.554], [3.428, 10.607, 3.955], [2.634, 2.806, 2.762], [1.942, 2.714, 12.537], [8.473, 3.405, 4.293], [0.776, 11.255, 6.376], [1.274, 5.962, 7.772], [8.529, 6.217, 12.654], [5.448, 7.364, 10.191], [10.667, 10.199, 5.952], [10.905, 0.178, 12.144], [9.322, 11.804, 10.806]], "S": [[12.621, 8.746, 1.314], [6.001, 7.998, 12.331], [7.462, 5.233, 5.086], [3.816, 12.667, 4.748], [8.406, 4.024, 2.112], [5.324, 6.111, 2.282], [6.326, 6.089, 8.484], [12.563, 0.643, 10.607], [8.591, 7.722, 2.636], [11.778, 3.584, 8.191], [10.548, 3.251, 5.089], [4.023, 2.084, 11.644], [9.89, 2.05, 12.902], [4.99, 10.157, 7.221], [7.847, 0.669, 10.466], [7.572, 1.42, 4.569], [12.527, 3.034, 2.103], [12.976, 12.884, 5.073], [11.848, 12.591, 1.081], [2.696, 4.488, 0.969], [7.775, 9.037, 9.685], [9.937, 6.444, 8.875], [4.27, 3.819, 6.074], [5.359, 9.489, 3.696], [8.504, 11.44, 2.964], [1.914, 9.632, 5.303], [4.241, 5.642, 11.15], [11.004, 9.015, 11.199], [2.521, 10.808, 1.914], [0.293, 7.365, 9.248], [11.577, 9.106, 4.238], [5.196, 11.144, 10.613], [5.006, 2.323, 2.349], [2.111, 1.045, 1.163], [8.184, 11.04, 12.765], [3.276, 6.997, 7.633], [8.0, 4.408, 11.235], [12.265, 10.222, 7.579], [2.364, 8.66, 11.993], [10.965, 5.692, 12.956], [8.045, 3.284, 7.823], [5.204, 0.738, 7.889], [2.212, 6.179, 4.226], [2.047, 12.221, 7.972], [10.048, 0.395, 7.463]], "Sb": [[4.262, 6.228, 5.493], [8.433, 8.854, 6.39], [12.645, 3.042, 10.619], [12.079, 5.427, 2.256], [7.048, 10.896, 4.89], [1.205, 6.558, 11.331], [1.894, 3.571, 8.857], [10.092, 7.188, 4.589], [2.052, 8.419, 1.418], [3.794, 9.381, 9.283], [1.987, 2.906, 6.016], [5.224, 4.214, 0.684], [4.703, 3.713, 9.694], [6.944, 12.256, 8.812]]}}, "run_times": ["a learned potential's quench at 0.5 K/ps in LAMMPS, 4 melts to a run, 4 runs (400 atoms): 6,398 to 7,802 s each on 4 vCPUs (AMD EPYC).", "a learned potential's quench of 6 small cells in LAMMPS (82 atoms): 277 s on 4 vCPUs (AMD EPYC).", "r²SCAN-D3 relaxation, 6 runs (82 atoms): 118 to 686 s each on 16 vCPUs (AMD EPYC, Intel Xeon).", "r²SCAN-D3 single point, 6 runs (82 atoms): 7 to 17 s each on 16 vCPUs (AMD EPYC, Intel Xeon).", "HSE06 single point, 6 runs (82 atoms): 14 to 41 s each on 16 vCPUs (AMD EPYC, Intel Xeon)."]}